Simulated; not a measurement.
{"title": "H dissolved in Au, between its sites and at its vacancies", "series": ["H in elemental metals, at vacancies", "H in elemental metals, between the sites", "Light impurities in Au, at vacancies", "Light impurities in Au, between the sites"], "method": "Plane-wave PAW DFT in VASP 6.6.1, in a neutral periodic cell of the ideal crystal, of fixed size, with no spin–orbit coupling. The supercells have no spin, though PBEsol tested the guest's main structures for a moment. The learned potentials PET-MAD-S 1.6 and PET-OMat-S 1.0 proposed structures and shaped the optimiser's steps, and give none of the values. r²SCAN relaxed them with quicker settings: a coarse 2×2×2 k-mesh, a smearing of 0.2 eV, a cutoff of 400 eV, and softer PAW datasets, some with fewer semicore shells. Those also gave the guest's force constants, by central differences with the host held still. Its final energies are single points at 500 eV, with the recommended or harder datasets, on a 5×5×5 mesh in the coarse mesh's density (Harris's energy), extrapolated from a smearing of 0.1 eV to none. For those each structure was given any symmetry that it had within 0.1 Å, and stretched to those datasets' lattice, which was relaxed at 800 eV. r²SCAN+rVV10, PBEsol and RPBE gave single points at those structures on the coarse mesh, stretched to each one's own lattice (for r²SCAN+rVV10 only to first order, by the pressure), and take r²SCAN's correction for the mesh and its force constants. Each relaxed its own gases and elements.", "search": "Each potential relaxed the guest from starts all over the crystal and within 2.8 Å of each vacancy, and shook the lowest forms. r²SCAN screened the unlike low ones by single points, and relaxed the likeliest. A lower form can be missed, and the guest meets no other defect or guest. Twenty random cases were searched again, harder and from another seed but with the same potentials. They gave no lower interstitial, and one trap that was 0.04 eV lower. ", "definitions": "A solution energy is that of putting one guest atom in the crystal, in the lowest form found, and is positive where that costs energy. It's static unless it has the zero-point energies, of the guest and the gas alone. At a vacancy the guest may take the empty site or lie beside it, and the removed atom joins the host. A binding energy is that gained when an interstitial guest meets a vacancy that is already there. A solubility is the guests per host atom in equilibrium with 1 bar of each named gas, for an ideal gas and guests that don't meet. Above about −2 it only says how far the guest's activity must fall for the solution to be dilute, and any compound that the guest forms with the host would cap it. Values at a temperature count the guest's own harmonic vibrations and its equivalent places, but not the host's vibrations, expansion, melting or changes of phase, which can be worth a decade or two. A relaxation volume is the defect's swelling of the crystal at a fixed shape: the rise in the cell's pressure times its volume, over the bulk modulus for an even scaling of the perfect crystal. A free crystal's can differ much where the crystal is anisotropic or its atoms shift under pressure, and a small one even in sign. The strain energy is roughly what the even swelling would release, and hasn't been taken off.", "known_errors": "The main method was set against measurements of hydrogen in metals: 12 heats of solution were off by 24% on average (0.11 eV, at worst 0.29, and 4 too high), and their changes between hosts by 29%, with the right sign in 52 of the 53 large ones; 4 solubilities were off by 0.6 decades on average (at worst 0.8, and 1 too high); 6 vacancies' binding or dissociation energies were off by 10% on average (0.07 eV, at worst 0.13, and 4 too high), and their changes between hosts by 17%, with the right sign in 13 of the 13 large ones. That met our marks for the heats of solution, solubilities and vacancies' binding or dissociation energies. Any other quantity here is unchecked. In tests, a still finer mesh moved solution and binding energies by up to 0.07 eV (6%) in eight cases, harder datasets at 600 eV by up to 0.04 eV (1%) in six, and a self-consistent density moved five solution energies by up to 0.03 eV (1%). Seventeen metals' vacancies were within 3% of a second program's. The fine mesh's own correction can be 0.6 eV (20 to 60%), so the other methods, which borrow it, aren't wholly independent. The cell's size wasn't tested. Relaxation volumes come from the coarse mesh, and were up to 12% off for five interstitials, and probably about 20% for copper's vacancy, though one doubtful test gave 50%.", "host": {"name": "Au", "structure": "face-centred cubic", "space_group": "Fm-3m (225)", "r²SCAN lattice constants, Å": [4.127, 4.127, 4.127], "r²SCAN bulk modulus, under a uniform stretch with no relaxation, GPa": 154, "supercell": "108 sites, about 12 Å or more from their images"}, "forms": {"as an interstitial": {"solution energy, eV": {"from H₂ gas": {"static": {"r²SCAN": 0.93, "r²SCAN+rVV10": 0.9, "PBEsol": 0.71, "RPBE": 1.03}, "with zero-point energies": {"r²SCAN": 0.92, "r²SCAN+rVV10": 0.89, "PBEsol": 0.71, "RPBE": 1.03}}}, "agreement": "r²SCAN, r²SCAN+rVV10, PBEsol and RPBE put the static solution energy from H₂ gas from 0.71 to 1.03 eV, a spread of 34% of r²SCAN's value.", "log₁₀ of the solubility in this form": {"under H₂": {"100 °C": {"r²SCAN": -14.9, "r²SCAN+rVV10": -14.4, "PBEsol": -11.9, "RPBE": -16.2}, "400 °C": {"r²SCAN": -9.4, "r²SCAN+rVV10": -9.1, "PBEsol": -7.7, "RPBE": -10.1}, "800 °C": {"r²SCAN": -6.7, "r²SCAN+rVV10": -6.5, "PBEsol": -5.6, "RPBE": -7.1}}}, "r²SCAN's lowest form": {"form": "The guest lies 1.79 Å from the nearest site, which is one of Au.", "guest's nearest atoms' distances, Å": {"Au": [1.9, 1.9, 1.9, 1.9]}, "guest's Bader charge, e": -0.02, "guest's Bader volume, Å³": 2.7, "quanta of the guest's vibrations, meV": [85, 85, 85], "relaxation volume, Å³": 4.0, "strain energy of the fixed cell, eV": 0.0, "atoms around the guest (x y z from it, Å)": "Au 1.09 1.09 1.09; Au -1.09 -1.09 1.09; Au 1.09 -1.09 -1.09; Au -1.09 1.09 -1.09; Au 1.03 1.03 -3.10; Au -1.03 -1.03 -3.10; Au 1.03 -1.03 3.10; Au -1.03 1.03 3.10; Au -3.10 1.03 1.03; Au 3.10 -1.03 1.03; Au 1.03 -3.10 1.03; Au -1.03 3.10 1.03; Au -3.10 -1.03 -1.03; Au 3.10 1.03 -1.03; Au 1.03 3.10 -1.03; Au -1.03 -3.10 -1.03"}, "other low forms": [{"static energy over that form, eV": {"r²SCAN": 0.12, "r²SCAN+rVV10": 0.12, "PBEsol": 0.1, "RPBE": 0.11}, "in r²SCAN": {"form": "The guest lies 1.73 Å from the nearest site, which is one of Au.", "guest's nearest atoms' distances, Å": {"Au": [1.83, 1.83, 1.83]}, "guest's Bader charge, e": 0.0, "guest's Bader volume, Å³": 2.8, "quanta of the guest's vibrations, meV": [50, 109, 109], "relaxation volume, Å³": 3.8, "strain energy of the fixed cell, eV": 0.0, "atoms around the guest (x y z from it, Å)": "Au 0.50 -0.50 -1.69; Au 0.50 1.69 0.50; Au -1.69 -0.50 0.50; Au 0.47 -0.47 2.57; Au 2.57 -0.47 0.47; Au 0.47 -2.57 0.47; Au -1.62 1.62 -1.62; Au 2.53 1.60 -1.60; Au -1.60 -2.53 -1.60; Au -1.60 1.60 2.53"}}]}, "at a vacancy": {"lone vacancy's formation energy, eV": {"r²SCAN": 0.42, "r²SCAN+rVV10": 0.59, "PBEsol": 0.65, "RPBE": 0.27}, "solution energy, with the making of the vacancy, eV": {"from H₂ gas": {"static": {"r²SCAN": 1.01, "r²SCAN+rVV10": 1.14, "PBEsol": 1.0, "RPBE": 0.99}, "with zero-point energies": {"r²SCAN": 1.03, "r²SCAN+rVV10": 1.15, "PBEsol": 1.02, "RPBE": 1.01}}}, "binding energy, eV": {"static": {"r²SCAN": 0.34, "r²SCAN+rVV10": 0.35, "PBEsol": 0.36, "RPBE": 0.31}, "with zero-point energies": {"r²SCAN": 0.32, "r²SCAN+rVV10": 0.33, "PBEsol": 0.34, "RPBE": 0.29}}, "agreement": "r²SCAN, r²SCAN+rVV10, PBEsol and RPBE put the static binding energy from 0.31 to 0.36 eV, a spread of 15% of r²SCAN's value.", "log₁₀ of the vacancies per host atom that would trap half of the guests": {"100 °C": {"r²SCAN": -4.8, "r²SCAN+rVV10": -5.0, "PBEsol": -5.0, "RPBE": -4.4}, "400 °C": {"r²SCAN": -2.7, "r²SCAN+rVV10": -2.8, "PBEsol": -2.8, "RPBE": -2.4}, "800 °C": {"r²SCAN": -1.6, "r²SCAN+rVV10": -1.7, "PBEsol": -1.7, "RPBE": -1.5}}, "log₁₀ of the solubility in this form, with vacancies in equilibrium": {"under H₂": {"100 °C": {"r²SCAN": -15.7, "r²SCAN+rVV10": -17.4, "PBEsol": -15.6, "RPBE": -15.5}, "400 °C": {"r²SCAN": -9.8, "r²SCAN+rVV10": -10.7, "PBEsol": -9.7, "RPBE": -9.7}, "800 °C": {"r²SCAN": -7.0, "r²SCAN+rVV10": -7.6, "PBEsol": -7.0, "RPBE": -6.9}}}, "in r²SCAN": {"form": "The guest lies 1.7 Å from the nearest site, which is one of Au. Site with no atom of its own within 0.7 Å: Au (1.7 Å from the guest).", "guest's nearest atoms' distances, Å": {"Au": [1.84, 1.84, 1.84]}, "guest's Bader charge, e": -0.01, "guest's Bader volume, Å³": 4.0, "quanta of the guest's vibrations, meV": [99, 101, 101], "relaxation volume, Å³": -3.8, "strain energy of the fixed cell, eV": 0.0, "atoms around the guest (x y z from it, Å)": "Au 1.08 -1.08 -1.04; Au -1.04 -1.08 1.08; Au 1.08 1.04 1.08; Au -3.02 -1.05 -0.99; Au 1.05 3.02 -0.99; Au -0.99 -1.05 -3.02; Au 1.05 0.99 -3.02; Au -0.99 3.02 1.05; Au -3.02 0.99 1.05; Au -0.99 -3.15 -0.99; Au 3.15 0.99 -0.99; Au -0.99 0.99 3.15; Au 1.08 -1.08 3.14; Au 3.14 -1.08 1.08; Au 1.08 -3.14 1.08"}}}, "run_times": ["a perfect crystal, relaxed in r²SCAN in VASP, 3 runs (1 atoms): 52 to 102 s each on 32 vCPUs (AMD EPYC).", "a perfect crystal, relaxed in PBEsol in VASP, 2 runs (1 atoms): 42 to 45 s each on 32 vCPUs (AMD EPYC).", "a perfect crystal, relaxed in RPBE in VASP, 2 runs (1 atoms): 50 to 63 s each on 32 vCPUs (AMD EPYC).", "a perfect crystal, relaxed in r²SCAN+rVV10 in VASP, 2 runs (1 atoms): 89 to 118 s each on 32 vCPUs (AMD EPYC).", "a reference gas, relaxed in r²SCAN in VASP, with its vibrations (2 atoms): 197 s on 16 vCPUs (AMD EPYC).", "a reference gas, relaxed in PBEsol in VASP, with its vibrations (2 atoms): 195 s on 16 vCPUs (AMD EPYC).", "a reference gas, relaxed in RPBE in VASP, with its vibrations (2 atoms): 90 s on 16 vCPUs (AMD EPYC).", "a reference gas, relaxed in r²SCAN+rVV10 in VASP, with its vibrations (2 atoms): 550 s on 16 vCPUs (AMD EPYC).", "single points in r²SCAN and r²SCAN+rVV10 in VASP, with Bader charges by critic2, and r²SCAN's levels on the fine mesh, 7 runs (107 to 109 atoms): 1,828 to 5,678 s each on 32 vCPUs (AMD EPYC, Intel Xeon).", "a PBEsol single point in VASP, on the coarse mesh, 7 runs (107 to 109 atoms): 516 to 1,931 s each on 16 vCPUs (AMD EPYC, Intel Xeon).", "a RPBE single point in VASP, on the coarse mesh, 7 runs (107 to 109 atoms): 835 to 1,063 s each on 16 vCPUs (AMD EPYC, Intel Xeon).", "a search for forms and paths with the learned potential PET-MAD-S 1.6, which only proposes structures (109 atoms): 793 s on 8 vCPUs (Intel Xeon).", "a search for forms and paths with the learned potential PET-OMat-S 1.0, which only proposes structures (109 atoms): 788 s on 8 vCPUs (Intel Xeon).", "the choice of the next runs, with any further paths from the learned potential PET-MAD-S 1.6, 8 runs: 2 to 81 s each on 4 vCPUs (AMD EPYC, Intel Xeon).", "a r²SCAN single point in VASP, to screen a proposed structure, 13 runs (108 to 109 atoms): 525 to 874 s each on 16 vCPUs (AMD EPYC, Intel Xeon).", "a r²SCAN relaxation in VASP, with the guest's force constants, 5 runs (108 to 109 atoms): 1,425 to 3,257 s each on 32 vCPUs (AMD EPYC, Intel Xeon).", "a r²SCAN search for a saddle in VASP, with the guest's force constants and a descent to its ends, 4 runs (109 atoms): 1,270 to 4,397 s each on 32 vCPUs (AMD EPYC, Intel Xeon).", "PBEsol single points in VASP, with and without spin, 3 runs (108 to 109 atoms): 1,733 to 1,927 s each on 16 vCPUs (AMD EPYC).", "a search for single sites' forms with the learned potential PET-MAD-S 1.6, which only proposes structures (107 atoms): 309 s on 4 vCPUs (AMD EPYC).", "a search for single sites' forms with the learned potential PET-OMat-S 1.0, which only proposes structures (107 atoms): 146 s on 4 vCPUs (AMD EPYC).", "a r²SCAN relaxation in VASP (107 atoms): 1,010 s on 32 vCPUs (Intel Xeon).", "a search for the guest's forms at a vacancy with the learned potential PET-MAD-S 1.6, which only proposes structures (108 atoms): 496 s on 8 vCPUs (AMD EPYC).", "a search for the guest's forms at a vacancy with the learned potential PET-OMat-S 1.0, which only proposes structures (108 atoms): 266 s on 8 vCPUs (AMD EPYC)."]}